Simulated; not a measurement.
{"series": "Selective deposition: HfI₄ [hafnium tetraiodide] on a layer of pyridine on each surface", "what_changes": "the surface", "about": "These values are gathered from the members' own records, and the series may have further members that aren't given here. A pair of members is compared in the methods that have both. The methods disagree on it if two put it in opposite orders, each by more than any stated margin, and it's otherwise too close to tell if one is within that margin. Signs are counted likewise. A percentage is null where the mean size is within the margin. Agreement between methods doesn't show that they're right.", "quantities": [{"quantity": "the whole precursor's adsorption energy on the full layer, in eV", "methods_and_checks": ["Plane-wave PAW DFT on slabs in the DFT code. Learned potentials proposed the structures, r²SCAN+rVV10 converged them, and any other method is a single point on those. Energies have no zero-point terms. Each member has the fastest of its searched reactions, by transition-state theory at 250 °C and 10 Pa, so the sort can change along the series. A product can fall back until its by-product leaves, or until a further step uses it up, which is assumed to take a second. An H atom that splits off an arriving molecule on a metal is assumed not to return. The layer is one packing in a small periodic cell, on an ideal slab, and a missing molecule repeats in every cell. A real layer has a range of gaps, and boundaries and dirt, and can spread aside to make room. A co-reactant can also change it, as by hydrolysing a silane's remaining ligands. So these numbers don't say whether a real film grows. No barrier in a layer has been checked against a measurement. Forty cases on layers were searched again, from another seed and with twice the effort. In r²SCAN+rVV10, 76 bound states moved by 0.06 eV on average (5% of the binding), and three were lower by 0.2 to 0.9 eV. 126 reactions' tops moved by 0.15 eV (13% of their mean distance from the gas's level): 12 were lower by 0.2 to 1.3 eV, and 14 higher by 0.2 to 1.0. So the fastest rate at 250 °C moved over a hundredfold on 17 of 75 faces. Both searches share their potentials and their rules for sites, and can miss the same path. These are calculated steps on ideal slabs, and no forecast of whether or where a film grows, even where the methods agree. A rule that we built on such steps called 22 of 50 published cases of selective deposition rightly (44%), where always saying “no selectivity” gets 25."], "members": [{"member": "bare Cu(111)", "r²SCAN+rVV10": -0.61, "rev-vdW-DF2": -0.57, "optB88-vdW": -0.77}, {"member": "bare Ru(0001)", "r²SCAN+rVV10": -0.51, "rev-vdW-DF2": -0.47, "optB88-vdW": -0.66}, {"member": "bare W(110)", "r²SCAN+rVV10": -0.49, "rev-vdW-DF2": -0.43, "optB88-vdW": -0.62}], "agreement": {"margin": 0.1, "all methods": {"on_each_member's_sign": {"agree": 3, "disagree": 0}, "on_each_pair's_order": {"agree": 1, "disagree": 0, "too_close_to_tell": 2}}, "rev-vdW-DF2 against r²SCAN+rVV10": {"on_each_member's_sign": {"agree": 3, "disagree": 0}, "on_each_pair's_order": {"agree": 1, "disagree": 0, "too_close_to_tell": 2}, "mean_difference": 0.0467, "mean_absolute_difference_as_percent_of_the_mean_size": 8.7, "mean_absolute_difference_in_changes_between_members_as_percent_of_their_mean_size": null}, "optB88-vdW against r²SCAN+rVV10": {"on_each_member's_sign": {"agree": 3, "disagree": 0}, "on_each_pair's_order": {"agree": 1, "disagree": 0, "too_close_to_tell": 2}, "mean_difference": -0.147, "mean_absolute_difference_as_percent_of_the_mean_size": 27.3, "mean_absolute_difference_in_changes_between_members_as_percent_of_their_mean_size": null}}}, {"quantity": "the energy of the fastest reaction's top on the full layer, from the reactants, in eV", "methods_and_checks": ["Plane-wave PAW DFT on slabs in the DFT code. Learned potentials proposed the structures, r²SCAN+rVV10 converged them, and any other method is a single point on those. Energies have no zero-point terms. Each member has the fastest of its searched reactions, by transition-state theory at 250 °C and 10 Pa, so the sort can change along the series. A product can fall back until its by-product leaves, or until a further step uses it up, which is assumed to take a second. An H atom that splits off an arriving molecule on a metal is assumed not to return. The layer is one packing in a small periodic cell, on an ideal slab, and a missing molecule repeats in every cell. A real layer has a range of gaps, and boundaries and dirt, and can spread aside to make room. A co-reactant can also change it, as by hydrolysing a silane's remaining ligands. So these numbers don't say whether a real film grows. No barrier in a layer has been checked against a measurement. Forty cases on layers were searched again, from another seed and with twice the effort. In r²SCAN+rVV10, 76 bound states moved by 0.06 eV on average (5% of the binding), and three were lower by 0.2 to 0.9 eV. 126 reactions' tops moved by 0.15 eV (13% of their mean distance from the gas's level): 12 were lower by 0.2 to 1.3 eV, and 14 higher by 0.2 to 1.0. So the fastest rate at 250 °C moved over a hundredfold on 17 of 75 faces. Both searches share their potentials and their rules for sites, and can miss the same path. These are calculated steps on ideal slabs, and no forecast of whether or where a film grows, even where the methods agree. A rule that we built on such steps called 22 of 50 published cases of selective deposition rightly (44%), where always saying “no selectivity” gets 25."], "members": [{"member": "bare Cu(111)", "note": "HfI₄ → HfI₃* + I*. Somewhere on its path inhibitors have moved across the face, with no barrier calculated for that.", "r²SCAN+rVV10": 0.26, "rev-vdW-DF2": 0.59, "optB88-vdW": 0.42}, {"member": "bare Ru(0001)", "note": "HfI₄ → HfI₃* + I*. It rises to its products. Somewhere on its path inhibitors have moved across the face, with no barrier calculated for that."}, {"member": "bare W(110)", "note": "HfI₄ → HfI₃* + I*. Its top is a constrained structure, and no saddle. Somewhere on its path inhibitors have moved across the face, with no barrier calculated for that.", "r²SCAN+rVV10": 0.05, "rev-vdW-DF2": 0.31, "optB88-vdW": 0.12}], "agreement": {"margin": 0.1, "all methods": {"on_each_member's_sign": {"agree": 1, "disagree": 0, "too_close_to_tell": 1}, "on_each_pair's_order": {"agree": 1, "disagree": 0}}, "rev-vdW-DF2 against r²SCAN+rVV10": {"on_each_member's_sign": {"agree": 1, "disagree": 0, "too_close_to_tell": 1}, "on_each_pair's_order": {"agree": 1, "disagree": 0}, "mean_difference": 0.295, "mean_absolute_difference_as_percent_of_the_mean_size": 190.3, "mean_absolute_difference_in_changes_between_members_as_percent_of_their_mean_size": 33.3}, "optB88-vdW against r²SCAN+rVV10": {"on_each_member's_sign": {"agree": 1, "disagree": 0, "too_close_to_tell": 1}, "on_each_pair's_order": {"agree": 1, "disagree": 0}, "mean_difference": 0.115, "mean_absolute_difference_as_percent_of_the_mean_size": 74.2, "mean_absolute_difference_in_changes_between_members_as_percent_of_their_mean_size": 42.9}}}, {"quantity": "the whole precursor's adsorption energy on the layer with one molecule missing, in eV", "methods_and_checks": ["Plane-wave PAW DFT on slabs in the DFT code. Learned potentials proposed the structures, r²SCAN+rVV10 converged them, and any other method is a single point on those. Energies have no zero-point terms. Each member has the fastest of its searched reactions, by transition-state theory at 250 °C and 10 Pa, so the sort can change along the series. A product can fall back until its by-product leaves, or until a further step uses it up, which is assumed to take a second. An H atom that splits off an arriving molecule on a metal is assumed not to return. The layer is one packing in a small periodic cell, on an ideal slab, and a missing molecule repeats in every cell. A real layer has a range of gaps, and boundaries and dirt, and can spread aside to make room. A co-reactant can also change it, as by hydrolysing a silane's remaining ligands. So these numbers don't say whether a real film grows. No barrier in a layer has been checked against a measurement. Forty cases on layers were searched again, from another seed and with twice the effort. In r²SCAN+rVV10, 76 bound states moved by 0.06 eV on average (5% of the binding), and three were lower by 0.2 to 0.9 eV. 126 reactions' tops moved by 0.15 eV (13% of their mean distance from the gas's level): 12 were lower by 0.2 to 1.3 eV, and 14 higher by 0.2 to 1.0. So the fastest rate at 250 °C moved over a hundredfold on 17 of 75 faces. Both searches share their potentials and their rules for sites, and can miss the same path. These are calculated steps on ideal slabs, and no forecast of whether or where a film grows, even where the methods agree. A rule that we built on such steps called 22 of 50 published cases of selective deposition rightly (44%), where always saying “no selectivity” gets 25."], "members": [{"member": "bare Cu(111)", "r²SCAN+rVV10": -1.67, "rev-vdW-DF2": -1.13, "optB88-vdW": -1.22}, {"member": "bare Ru(0001)", "r²SCAN+rVV10": -0.51, "rev-vdW-DF2": -0.44, "optB88-vdW": -0.63}, {"member": "bare W(110)", "note": "It binds more strongly beyond a barrier to its entry.", "r²SCAN+rVV10": -1.29, "rev-vdW-DF2": -1.02, "optB88-vdW": -1.33}], "agreement": {"margin": 0.1, "all methods": {"on_each_member's_sign": {"agree": 3, "disagree": 0}, "on_each_pair's_order": {"agree": 2, "disagree": 1}}, "rev-vdW-DF2 against r²SCAN+rVV10": {"on_each_member's_sign": {"agree": 3, "disagree": 0}, "on_each_pair's_order": {"agree": 3, "disagree": 0}, "mean_difference": 0.293, "mean_absolute_difference_as_percent_of_the_mean_size": 25.4, "mean_absolute_difference_in_changes_between_members_as_percent_of_their_mean_size": 40.5}, "optB88-vdW against r²SCAN+rVV10": {"on_each_member's_sign": {"agree": 3, "disagree": 0}, "on_each_pair's_order": {"agree": 2, "disagree": 1}, "mean_difference": 0.0967, "mean_absolute_difference_as_percent_of_the_mean_size": 17.6, "mean_absolute_difference_in_changes_between_members_as_percent_of_their_mean_size": 49.1}}}, {"quantity": "the energy of the fastest reaction's top on the layer with one molecule missing, from the reactants, in eV", "methods_and_checks": ["Plane-wave PAW DFT on slabs in the DFT code. Learned potentials proposed the structures, r²SCAN+rVV10 converged them, and any other method is a single point on those. Energies have no zero-point terms. Each member has the fastest of its searched reactions, by transition-state theory at 250 °C and 10 Pa, so the sort can change along the series. A product can fall back until its by-product leaves, or until a further step uses it up, which is assumed to take a second. An H atom that splits off an arriving molecule on a metal is assumed not to return. The layer is one packing in a small periodic cell, on an ideal slab, and a missing molecule repeats in every cell. A real layer has a range of gaps, and boundaries and dirt, and can spread aside to make room. A co-reactant can also change it, as by hydrolysing a silane's remaining ligands. So these numbers don't say whether a real film grows. No barrier in a layer has been checked against a measurement. Forty cases on layers were searched again, from another seed and with twice the effort. In r²SCAN+rVV10, 76 bound states moved by 0.06 eV on average (5% of the binding), and three were lower by 0.2 to 0.9 eV. 126 reactions' tops moved by 0.15 eV (13% of their mean distance from the gas's level): 12 were lower by 0.2 to 1.3 eV, and 14 higher by 0.2 to 1.0. So the fastest rate at 250 °C moved over a hundredfold on 17 of 75 faces. Both searches share their potentials and their rules for sites, and can miss the same path. These are calculated steps on ideal slabs, and no forecast of whether or where a film grows, even where the methods agree. A rule that we built on such steps called 22 of 50 published cases of selective deposition rightly (44%), where always saying “no selectivity” gets 25."], "members": [{"member": "bare Cu(111)", "note": "[C₅H₄N]* + HfI₄ → I* + [C₅H₄N]HfI₃*, where the inhibitor's group is in square brackets. It's taken to have no barrier, which DFT didn't test. Its product has no bond to the surface, and may desorb."}, {"member": "bare Ru(0001)", "note": "HfI₄ → HfI₃* + I*. Its top is a constrained structure, and no saddle. Somewhere on its path inhibitors have moved across the face, with no barrier calculated for that.", "r²SCAN+rVV10": -0.39, "rev-vdW-DF2": -0.04, "optB88-vdW": -0.1}, {"member": "bare W(110)", "note": "HfI₄ → HfI₃* + I*. Its top is a constrained structure, and no saddle. Somewhere on its path inhibitors have moved across the face, with no barrier calculated for that.", "r²SCAN+rVV10": -0.63, "rev-vdW-DF2": -0.48, "optB88-vdW": -0.71}], "agreement": {"margin": 0.1, "all methods": {"on_each_member's_sign": {"agree": 1, "disagree": 0, "too_close_to_tell": 1}, "on_each_pair's_order": {"agree": 1, "disagree": 0}}, "rev-vdW-DF2 against r²SCAN+rVV10": {"on_each_member's_sign": {"agree": 1, "disagree": 0, "too_close_to_tell": 1}, "on_each_pair's_order": {"agree": 1, "disagree": 0}, "mean_difference": 0.25, "mean_absolute_difference_as_percent_of_the_mean_size": 49.0, "mean_absolute_difference_in_changes_between_members_as_percent_of_their_mean_size": 83.3}, "optB88-vdW against r²SCAN+rVV10": {"on_each_member's_sign": {"agree": 1, "disagree": 0, "too_close_to_tell": 1}, "on_each_pair's_order": {"agree": 1, "disagree": 0}, "mean_difference": 0.105, "mean_absolute_difference_as_percent_of_the_mean_size": 36.3, "mean_absolute_difference_in_changes_between_members_as_percent_of_their_mean_size": 154.2}}}]}